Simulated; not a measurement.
{"series": "Ordered monolayers: R = butyl; bare TiC(100); 3.57 molecules per nm²", "what_changes": "the head", "about": "These values are gathered from the members' own records, and the series may have further members that aren't given here. A pair of members is compared in the methods that have both. The methods disagree on it if two put it in opposite orders, each by more than any stated margin, and it's otherwise too close to tell if one is within that margin. Signs are counted likewise. A percentage is null where the mean size is within the margin. Agreement between methods doesn't show that they're right.", "quantities": [{"quantity": "the energy of the equation, per molecule, in eV", "methods_and_checks": ["Plane-wave PAW DFT in VASP 6.6.1, at 0 K with no vibrations. rev-vdW-DF2 relaxed the structures, and r²SCAN+rVV10, optB88-vdW and BEEF-vdW are single points on those. This slab is thin: with four more planes, two layers' changes of work function moved by 0.10 and 0.06 eV (5 and 19%), and the energy moved by at most 0.05 eV (4%). These calculations missed our marks against measured monolayers, as their changes of work function are off by 69 to 87%, mostly too negative, and their energies are unchecked. A second, harder search of 55 random layers found a packing over 0.1 eV lower for 3 of them, by up to 0.3 eV (16%). It moved their changes of work function, which depend strongly on the packing, by about 0.14 eV (12%) on average, and by up to 1.6 eV."], "members": [{"member": "R–COOH → RCOO* + ½ H₂", "rev-vdW-DF2": -1.31, "r²SCAN+rVV10": -1.36, "optB88-vdW": -1.61, "BEEF-vdW": -1.04}, {"member": "R–NH₂ → RNH₂*", "rev-vdW-DF2": -1.15, "r²SCAN+rVV10": -1.24, "optB88-vdW": -1.31, "BEEF-vdW": -0.75}, {"member": "R–PO(OH)₂ → RPO₃H* + ½ H₂", "rev-vdW-DF2": -2.06, "r²SCAN+rVV10": -2.19, "optB88-vdW": -2.38, "BEEF-vdW": -1.57}, {"member": "R–SH → RS* + ½ H₂", "rev-vdW-DF2": -1.19, "r²SCAN+rVV10": -1.19, "optB88-vdW": -1.25, "BEEF-vdW": -0.68}], "agreement": {"margin": 0.1, "all methods": {"on_each_member's_sign": {"agree": 4, "disagree": 0}, "on_each_pair's_order": {"agree": 5, "disagree": 0, "too_close_to_tell": 1}}, "r²SCAN+rVV10 against rev-vdW-DF2": {"on_each_member's_sign": {"agree": 4, "disagree": 0}, "on_each_pair's_order": {"agree": 5, "disagree": 0, "too_close_to_tell": 1}, "mean_difference": -0.0675, "mean_absolute_difference_as_percent_of_the_mean_size": 4.7, "mean_absolute_difference_in_changes_between_members_as_percent_of_their_mean_size": 15.1}, "optB88-vdW against rev-vdW-DF2": {"on_each_member's_sign": {"agree": 4, "disagree": 0}, "on_each_pair's_order": {"agree": 5, "disagree": 0, "too_close_to_tell": 1}, "mean_difference": -0.21, "mean_absolute_difference_as_percent_of_the_mean_size": 14.7, "mean_absolute_difference_in_changes_between_members_as_percent_of_their_mean_size": 32.3}, "BEEF-vdW against rev-vdW-DF2": {"on_each_member's_sign": {"agree": 4, "disagree": 0}, "on_each_pair's_order": {"agree": 5, "disagree": 0, "too_close_to_tell": 1}, "mean_difference": 0.417, "mean_absolute_difference_as_percent_of_the_mean_size": 29.2, "mean_absolute_difference_in_changes_between_members_as_percent_of_their_mean_size": 28.4}}}, {"quantity": "the change of work function, in eV", "methods_and_checks": ["Plane-wave PAW DFT in VASP 6.6.1, at 0 K with no vibrations. rev-vdW-DF2 relaxed the structures, and r²SCAN+rVV10, optB88-vdW and BEEF-vdW are single points on those. This slab is thin: with four more planes, two layers' changes of work function moved by 0.10 and 0.06 eV (5 and 19%), and the energy moved by at most 0.05 eV (4%). These calculations missed our marks against measured monolayers, as their changes of work function are off by 69 to 87%, mostly too negative, and their energies are unchecked. A second, harder search of 55 random layers found a packing over 0.1 eV lower for 3 of them, by up to 0.3 eV (16%). It moved their changes of work function, which depend strongly on the packing, by about 0.14 eV (12%) on average, and by up to 1.6 eV."], "members": [{"member": "R–COOH → RCOO* + ½ H₂", "rev-vdW-DF2": -0.33, "r²SCAN+rVV10": -0.31, "optB88-vdW": -0.3, "BEEF-vdW": -0.19}, {"member": "R–NH₂ → RNH₂*", "rev-vdW-DF2": -1.97, "r²SCAN+rVV10": -2.01, "optB88-vdW": -1.97, "BEEF-vdW": -1.94}, {"member": "R–PO(OH)₂ → RPO₃H* + ½ H₂", "rev-vdW-DF2": -0.18, "r²SCAN+rVV10": -0.14, "optB88-vdW": -0.16, "BEEF-vdW": -0.05}, {"member": "R–SH → RS* + ½ H₂", "rev-vdW-DF2": -1.76, "r²SCAN+rVV10": -1.85, "optB88-vdW": -1.72, "BEEF-vdW": -1.65}], "agreement": {"margin": 0.3, "all methods": {"on_each_member's_sign": {"agree": 2, "disagree": 0, "too_close_to_tell": 2}, "on_each_pair's_order": {"agree": 4, "disagree": 0, "too_close_to_tell": 2}}, "r²SCAN+rVV10 against rev-vdW-DF2": {"on_each_member's_sign": {"agree": 3, "disagree": 0, "too_close_to_tell": 1}, "on_each_pair's_order": {"agree": 4, "disagree": 0, "too_close_to_tell": 2}, "mean_difference": -0.0175, "mean_absolute_difference_as_percent_of_the_mean_size": 4.5, "mean_absolute_difference_in_changes_between_members_as_percent_of_their_mean_size": 6.6}, "optB88-vdW against rev-vdW-DF2": {"on_each_member's_sign": {"agree": 2, "disagree": 0, "too_close_to_tell": 2}, "on_each_pair's_order": {"agree": 4, "disagree": 0, "too_close_to_tell": 2}, "mean_difference": 0.0225, "mean_absolute_difference_as_percent_of_the_mean_size": 2.1, "mean_absolute_difference_in_changes_between_members_as_percent_of_their_mean_size": 1.9}, "BEEF-vdW against rev-vdW-DF2": {"on_each_member's_sign": {"agree": 2, "disagree": 0, "too_close_to_tell": 2}, "on_each_pair's_order": {"agree": 4, "disagree": 0, "too_close_to_tell": 2}, "mean_difference": 0.103, "mean_absolute_difference_as_percent_of_the_mean_size": 9.7, "mean_absolute_difference_in_changes_between_members_as_percent_of_their_mean_size": 5.1}}}]}